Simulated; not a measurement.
{"series": "added H (2 for each (1×1) cell), on bare (100) faces of the class: metallic nitride", "what_changes": "the material, and with it the slab's cell and thickness", "about": "These values are gathered from the members' own records, and the series may have further members that aren't given here. A pair of members is compared in the methods that have both. The methods disagree on it if two put it in opposite orders, each by more than any stated margin, and it's otherwise too close to tell if one is within that margin. Signs are counted likewise. A percentage is null where the mean size is within the margin. Agreement between methods doesn't show that they're right.", "quantities": [{"quantity": "the mean energy of 1/2 H₂(g) → H(surface), in eV", "methods_and_checks": [{"for": ["bare HfN(100), at 19.6 per nm²", "bare NbN(100), at 20.6 per nm²", "bare TiN(100), at 22.4 per nm²", "bare VN(100), at 23.9 per nm²", "bare ZrN(100), at 19.1 per nm²"], "about": "r²SCAN+rVV10, on the lowest structures that a search on learned potentials and DFT's relaxations found. A mean or a change counts from the starting surface. RPBE and rev-vdW-DF2 are single points on the r²SCAN+rVV10 structures and lattice, and of those only rev-vdW-DF2 has dispersion. The cell keeps the untreated lattice, so a modified layer can be strained. Energies have no zero-point, thermal or spin–orbit terms, and none is a barrier. These values haven't been checked against measurements."}, {"for": ["bare cubic TaN(100), at 20.8 per nm²"], "about": "r²SCAN+rVV10, on the lowest structures that a search on learned potentials and DFT's relaxations found. A mean or a change counts from the starting surface. RPBE and rev-vdW-DF2 are single points on the r²SCAN+rVV10 structures and lattice, and of those only rev-vdW-DF2 has dispersion. The cell keeps the untreated lattice, so a modified layer can be strained. Energies have no zero-point, thermal or spin–orbit terms, and none is a barrier. These values haven't been checked against measurements. "}], "members": [{"member": "bare HfN(100), at 19.6 per nm²", "note": "Back bonds broken in the cell: 8. Added atoms that lie beneath a neighbour, other than H on N, O or a halogen: 2. New bonds among the surface's own atoms: 1 Hf–N. Its own record lists a doubt.", "r²SCAN+rVV10": -0.31, "RPBE": -0.09, "rev-vdW-DF2": -0.17}, {"member": "bare NbN(100), at 20.6 per nm²", "note": "Back bonds broken in the cell: 13. Added atoms that lie beneath a neighbour, other than H on N, O or a halogen: 0. New bonds among the surface's own atoms: 1 Nb–N. Formed, and still on the surface: 3 NH₃ (3 bonded to an atom of the surface).", "r²SCAN+rVV10": -0.18, "RPBE": -0.06, "rev-vdW-DF2": -0.13}, {"member": "bare TiN(100), at 22.4 per nm²", "note": "Back bonds broken in the cell: 12. Added atoms that lie beneath a neighbour, other than H on N, O or a halogen: 0. Formed, and still on the surface: 3 NH₃ (3 bonded to an atom of the surface).", "r²SCAN+rVV10": 0.03, "RPBE": 0.12, "rev-vdW-DF2": 0.06}, {"member": "bare VN(100), at 23.9 per nm²", "note": "Back bonds broken in the cell: 13. Added atoms that lie beneath a neighbour, other than H on N, O or a halogen: 0. New bonds among the surface's own atoms: 1 V–N. Formed, and still on the surface: 3 NH₃ (3 bonded to an atom of the surface). Its own record lists a doubt.", "r²SCAN+rVV10": -0.11, "RPBE": -0.02, "rev-vdW-DF2": -0.09}, {"member": "bare ZrN(100), at 19.1 per nm²", "note": "Back bonds broken in the cell: 8. Added atoms that lie beneath a neighbour, other than H on N, O or a halogen: 0. Formed, and still on the surface: 1 NH₃ (1 bonded to an atom of the surface).", "r²SCAN+rVV10": -0.14, "RPBE": 0.05, "rev-vdW-DF2": -0.05}, {"member": "bare cubic TaN(100), at 20.8 per nm²", "note": "Back bonds broken in the cell: 8. Added atoms that lie beneath a neighbour: 0. Atoms other than H, N, O, S and halogens that lie over 1.2 Å from the starting places that they best match: 8 Ta (up to 1.9 Å). With so many moved, another matching of the atoms could give far fewer broken and new bonds. New bonds among the surface's own atoms: 8 Ta–N. Its own record lists a doubt.", "r²SCAN+rVV10": -0.48, "RPBE": -0.32, "rev-vdW-DF2": -0.37}], "agreement": {"margin": 0.03, "all methods": {"on_each_member's_sign": {"agree": 3, "disagree": 1, "too_close_to_tell": 2}, "on_each_pair's_order": {"agree": 13, "disagree": 0, "too_close_to_tell": 2}}, "RPBE against r²SCAN+rVV10": {"on_each_member's_sign": {"agree": 3, "disagree": 1, "too_close_to_tell": 2}, "on_each_pair's_order": {"agree": 13, "disagree": 0, "too_close_to_tell": 2}, "mean_difference": 0.145, "mean_absolute_difference_as_percent_of_the_mean_size": 69.6, "mean_absolute_difference_in_changes_between_members_as_percent_of_their_mean_size": 31.0}, "rev-vdW-DF2 against r²SCAN+rVV10": {"on_each_member's_sign": {"agree": 5, "disagree": 0, "too_close_to_tell": 1}, "on_each_pair's_order": {"agree": 14, "disagree": 0, "too_close_to_tell": 1}, "mean_difference": 0.0733, "mean_absolute_difference_as_percent_of_the_mean_size": 35.2, "mean_absolute_difference_in_changes_between_members_as_percent_of_their_mean_size": 27.6}}}, {"quantity": "the change of the work function, in eV", "methods_and_checks": [{"for": ["bare HfN(100), at 19.6 per nm²", "bare NbN(100), at 20.6 per nm²", "bare TiN(100), at 22.4 per nm²", "bare VN(100), at 23.9 per nm²", "bare ZrN(100), at 19.1 per nm²"], "about": "r²SCAN+rVV10, on the lowest structures that a search on learned potentials and DFT's relaxations found. A mean or a change counts from the starting surface. RPBE and rev-vdW-DF2 are single points on the r²SCAN+rVV10 structures and lattice, and of those only rev-vdW-DF2 has dispersion. The cell keeps the untreated lattice, so a modified layer can be strained. Energies have no zero-point, thermal or spin–orbit terms, and none is a barrier. These values haven't been checked against measurements. A rebuilt layer's shift of levels depends on the structure that its search ended in, which all the methods share. In 76 such layers a second search moved it by a mean 22% (0.24 eV) in r²SCAN+rVV10, and by up to 2 eV, with a change of sign. It moved 78 plain overlayers' shifts by a mean 4%, and seven of those by 0.05 to 0.5 eV."}, {"for": ["bare cubic TaN(100), at 20.8 per nm²"], "about": "r²SCAN+rVV10, on the lowest structures that a search on learned potentials and DFT's relaxations found. A mean or a change counts from the starting surface. RPBE and rev-vdW-DF2 are single points on the r²SCAN+rVV10 structures and lattice, and of those only rev-vdW-DF2 has dispersion. The cell keeps the untreated lattice, so a modified layer can be strained. Energies have no zero-point, thermal or spin–orbit terms, and none is a barrier. These values haven't been checked against measurements. A rebuilt layer's shift of levels depends on the structure that its search ended in, which all the methods share. In 76 such layers a second search moved it by a mean 22% (0.24 eV) in r²SCAN+rVV10, and by up to 2 eV, with a change of sign. It moved 78 plain overlayers' shifts by a mean 4%, and seven of those by 0.05 to 0.5 eV."}], "members": [{"member": "bare HfN(100), at 19.6 per nm²", "note": "Its own record lists a doubt.", "r²SCAN+rVV10": 2.36, "RPBE": 2.44, "rev-vdW-DF2": 2.16}, {"member": "bare NbN(100), at 20.6 per nm²", "r²SCAN+rVV10": -0.82, "RPBE": -0.72, "rev-vdW-DF2": -0.9}, {"member": "bare TiN(100), at 22.4 per nm²", "r²SCAN+rVV10": -0.32, "RPBE": -0.22, "rev-vdW-DF2": -0.4}, {"member": "bare VN(100), at 23.9 per nm²", "note": "Its own record lists a doubt.", "r²SCAN+rVV10": -1.06, "RPBE": -1.13, "rev-vdW-DF2": -1.3}, {"member": "bare ZrN(100), at 19.1 per nm²", "r²SCAN+rVV10": 1.46, "RPBE": 1.51, "rev-vdW-DF2": 1.25}, {"member": "bare cubic TaN(100), at 20.8 per nm²", "note": "Its own record lists a doubt.", "r²SCAN+rVV10": 1.21, "RPBE": 1.24, "rev-vdW-DF2": 0.98}], "agreement": {"margin": 0.03, "all methods": {"on_each_member's_sign": {"agree": 6, "disagree": 0}, "on_each_pair's_order": {"agree": 15, "disagree": 0}}, "RPBE against r²SCAN+rVV10": {"on_each_member's_sign": {"agree": 6, "disagree": 0}, "on_each_pair's_order": {"agree": 15, "disagree": 0}, "mean_difference": 0.0483, "mean_absolute_difference_as_percent_of_the_mean_size": 5.9, "mean_absolute_difference_in_changes_between_members_as_percent_of_their_mean_size": 4.3}, "rev-vdW-DF2 against r²SCAN+rVV10": {"on_each_member's_sign": {"agree": 6, "disagree": 0}, "on_each_pair's_order": {"agree": 15, "disagree": 0}, "mean_difference": -0.173, "mean_absolute_difference_as_percent_of_the_mean_size": 14.4, "mean_absolute_difference_in_changes_between_members_as_percent_of_their_mean_size": 4.9}}}]}